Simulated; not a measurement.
{"series": "Adsorption of substituted benzenes on Ru(0001), with a full layer of H in fcc hollows", "what_changes": "the substituent", "about": "These values are gathered from the members' own records, and the series may have further members that aren't given here. A pair of members is compared in the methods that have both. The methods disagree on it if two put it in opposite orders, each by more than any stated margin, and it's otherwise too close to tell if one is within that margin. Signs are counted likewise. A percentage is null where the mean size is within the margin. Agreement between methods doesn't show that they're right.", "quantities": [{"quantity": "adsorption energy, in eV", "methods_and_checks": ["Plane-wave PAW DFT, with one adsorbate in a periodic slab's cell. A learned potential proposed the poses, r²SCAN+rVV10 relaxed the best, and the other functionals took its lowest structure, which they relaxed again on metals and left as it was elsewhere, so another form may be lower in them. Each value is for the lowest structure found in which the adsorbate stays whole, counted from the clean slab and the free adsorbate, and is negative for binding. A member that reacted in every start, or in effect in its lowest structure, is missing. Reactions weren't searched for and no barrier was calculated, so a member with no remark on a lower product may be only metastable too. Members can also differ in their cell, as each one's coverage shows, and unlike surfaces in their slab's thickness and in how fully they're ended."], "members": [{"member": "C6H6", "note": "1.0 per nm²; no bond to the surface; its class is unchecked against measurements", "r²SCAN+rVV10": -0.57, "rev-vdW-DF2": -0.47, "vdW-DF2": -0.43}, {"member": "aniline", "note": "1.0 per nm²; no bond to the surface; its class is unchecked against measurements", "r²SCAN+rVV10": -0.82, "rev-vdW-DF2": -0.69, "vdW-DF2": -0.6}, {"member": "phenol", "note": "1.0 per nm²; no bond to the surface; its class is unchecked against measurements", "r²SCAN+rVV10": -0.7, "rev-vdW-DF2": -0.58, "vdW-DF2": -0.52}, {"member": "PhSH", "note": "1.0 per nm²; no bond to the surface; its class is unchecked against measurements", "r²SCAN+rVV10": -0.77, "rev-vdW-DF2": -0.65, "vdW-DF2": -0.58}, {"member": "benzaldehyde", "note": "1.0 per nm²; no bond to the surface; its class is unchecked against measurements", "r²SCAN+rVV10": -0.71, "rev-vdW-DF2": -0.58, "vdW-DF2": -0.55}], "agreement": {"margin": 0.05, "all methods": {"on_each_member's_sign": {"agree": 5, "disagree": 0}, "on_each_pair's_order": {"agree": 6, "disagree": 0, "too_close_to_tell": 4}}, "rev-vdW-DF2 against r²SCAN+rVV10": {"on_each_member's_sign": {"agree": 5, "disagree": 0}, "on_each_pair's_order": {"agree": 8, "disagree": 0, "too_close_to_tell": 2}, "mean_difference": 0.12, "mean_absolute_difference_as_percent_of_the_mean_size": 16.8, "mean_absolute_difference_in_changes_between_members_as_percent_of_their_mean_size": 12.3}, "vdW-DF2 against r²SCAN+rVV10": {"on_each_member's_sign": {"agree": 5, "disagree": 0}, "on_each_pair's_order": {"agree": 6, "disagree": 0, "too_close_to_tell": 4}, "mean_difference": 0.178, "mean_absolute_difference_as_percent_of_the_mean_size": 24.9, "mean_absolute_difference_in_changes_between_members_as_percent_of_their_mean_size": 33.3}}}]}